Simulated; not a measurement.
{"subject": "Diffusion of S in place of Si, with one Si vacancy, along the coincidence interface of C54 TiSi2(001) with Ru(0001)", "series": ["Vacancies, alone or with a guest, diffusing along the coincidence interface of C54 TiSi2(001) with Ru(0001), in which the moving element changes", "Diffusion of S in place of Si, with one Si vacancy, along interfaces of TiSi2 (C54), in which the liner or cap changes"], "method": "Plane-wave PAW r²SCAN, at a cutoff of 450 eV, with no spin–orbit coupling, zero-point energy, tunnelling or entropy. The periodic cell has 132 sites and one defect, 9.5 Å from its images. Its size is fixed, as are the atoms at its second interface, 14.9 Å away through the TiSi2 and 8.3 Å on the other side. The perfect crystal's cell has 96 sites, and meshes that are about as dense. A learned potential proposed the defect's forms and the hops between them, some of several atoms at once, from 4.5 Å into the TiSi2, where heights are negative, to 1.0 Å beyond the interface. The guest wasn't tried on the sites of the Ru or inside that, where it may lie lower. An optimiser of ours then relaxed on r²SCAN's forces the forms that might be lowest, and the forms and saddles of the lowest routes, aiming at 0.03 eV/Å, on 6 k-points and with a Gaussian smearing of 0.25 eV. Those runs had no spin. Hops in which atoms pass from site to site in a ring round the cell, or that take an antisite about half its width from the rest of the defect, were left out. Each relaxed hop was traced from end to end, in steps that move no atom by more than about 1 Å, so a short one may have no points but its ends and its top. No frequencies were calculated. Each energy is a single point on 31 k-points, with a search for lower electronic states, extrapolated from a smearing of 0.15 eV. There the program solves a few k-points and interpolates to the rest, and the search's trials take a coarser mesh. The other methods are such single points on r²SCAN's deciding structures, on 31 k-points, scaled to their own volume of TiSi2: PBEsol (360 eV, lengths × 0.996) and RPBE (360 eV, lengths × 1.0114). Lengths, charges and moments are r²SCAN's. A route is a chain of hops that carries S on without end, at least partly along the named direction, and its migration barrier is its highest point over that defect's lowest form. A guest and its vacancy or extra atom travel together, within about half the cell's width, so routes on which they part are left out. Of the host's atoms only Si was sent from site to site, so forms and routes with antisites weren't sought, though any that turned up count. They could raise or lower the barrier. Each migration barrier counts from the lowest state in its own cell, so where the interface binds the mover it can have a higher one than the crystal and still carry more.", "known_errors": "In random cases without a gap, a second search, twice as hard and on another potential, changed the easiest direction's value by 0.03 eV on average (2% of the mean value), and by over 0.1 eV in 4 of 32, and the other direction's by 0.02 eV on average (1% of the mean value), and by over 0.1 eV in 3 of 32. In tests, mostly of metals' grain boundaries, a new search in a cell of about twice the area changed the easiest direction's value by 0.15 eV on average (8% of the mean value), and by over 0.1 eV in 7 of 12, and the other direction's by 0.13 eV on average (6% of the mean value), and by over 0.1 eV in 3 of 11. One ordered boundary or interface at 0 K isn't a real one, which is more disordered and has many routes. ", "lab_check": "This sort missed its lab check, of activation energies along wires' interfaces. Differences between liners or caps were off by 0.39 eV, or 128% of their measured size. Real liners and caps are often amorphous, and ours are crystals.", "clean_interface": {"method": "r²SCAN", "surface_cells_of_wire_and_partner": [1, 3], "angle_between_their_shortest_lattice_vectors_deg": 29.9, "wire_strain_percent": 0, "partner_principal_strains_percent": [2.0, 1.4], "wire_thickness_A": 14.9, "partner_thickness_A": 8.4, "wire_atoms_in_a_full_layer": 12, "wire_atoms_added_at_the_interface": 0, "wires_outer_layers": [{"atoms": 12, "spacing_from_the_partners_first_layer_A": 1.99}], "pairs_across_the_interface": {"Si-Ru": {"shortest_A": 2.45, "within_3.08_A": {"pairs_per_nm2": 30.5, "mean_A": 2.51}}, "Ti-Ru": {"shortest_A": 2.61, "within_3.67_A": {"pairs_per_nm2": 15.3, "mean_A": 2.63}}}, "work_of_separation_J_m2": 4.92, "work_of_parting_one_layer_within_the_wire_J_m2": 3.43, "found_by": "learned potentials' searches over translations and the number of the wire's formula units, with the lowest forms relaxed in r²SCAN. The orientation and termination were chosen, and the interface was kept sharp."}, "in_the_perfect_crystal": [{"defect": "S in place of Si, with one Si vacancy", "searched": {"PET-MAD": {"starts": 48, "forms": 20, "paths": 64}, "r²SCAN": {"forms": 6, "paths": 5, "further_tops_looked_at": 1}}, "forms": [{"form": "A", "S": {"neighbours_A": {"Ti": [2.46, 2.48, 2.57, 2.7, 2.75], "Si": [2.64, 2.71, 2.86, 2.94]}, "next_atom_beyond_those_A": 3.18, "Voronoi_volume_A3": 15.5, "from_the_nearest_Si_site_A": 0.05, "Bader_charge_e": -1.17}, "emptiest_Si_site_before_it_was_emptied": {"neighbours_A": {"Si": [2.52, 2.52, 2.67, 2.79, 2.79, 3.19, 3.19, 3.19, 3.19], "Ti": [2.55, 2.55, 2.74, 2.74, 2.78]}, "next_atom_beyond_those_A": 4.18, "Voronoi_volume_A3": 13.9}, "nearest_atom_to_that_site_now_A": 2.47, "S_to_that_A": 2.49, "over_the_lowest_form_eV": {"r²SCAN": 0.0}}, {"form": "B", "S": {"neighbours_A": {"Ti": [2.43, 2.5, 2.6, 2.65, 2.85], "Si": [2.55, 2.74, 2.83, 2.99]}, "next_atom_beyond_those_A": 3.14, "Voronoi_volume_A3": 15.2, "from_the_nearest_Si_site_A": 0.17, "Bader_charge_e": -1.19}, "emptiest_Si_site_before_it_was_emptied": {"neighbours_A": {"Si": [2.52, 2.52, 2.67, 2.79, 2.79, 3.19, 3.19, 3.19, 3.19], "Ti": [2.55, 2.55, 2.74, 2.74, 2.78]}, "next_atom_beyond_those_A": 4.18, "Voronoi_volume_A3": 13.9}, "nearest_atom_to_that_site_now_A": 2.5, "S_to_that_A": 2.62, "over_the_lowest_form_eV": {"r²SCAN": 0.19}}, {"form": "C", "S": {"neighbours_A": {"Ti": [2.51, 2.51, 2.6, 2.6, 2.85], "Si": [2.58, 2.58, 2.97, 2.97]}, "next_atom_beyond_those_A": 3.21, "Voronoi_volume_A3": 15.7, "from_the_nearest_Si_site_A": 0.16, "Bader_charge_e": -1.16}, "emptiest_Si_site_before_it_was_emptied": {"neighbours_A": {"Si": [2.52, 2.52, 2.67, 2.79, 2.79, 3.19, 3.19, 3.19, 3.19], "Ti": [2.55, 2.55, 2.74, 2.74, 2.78]}, "next_atom_beyond_those_A": 4.18, "Voronoi_volume_A3": 13.9}, "nearest_atom_to_that_site_now_A": 2.52, "S_to_that_A": 2.52, "over_the_lowest_form_eV": {"r²SCAN": 0.5}}, {"form": "D", "S": {"neighbours_A": {"Ti": [2.47, 2.48, 2.63, 2.67, 2.74], "Si": [2.62, 2.64, 2.76, 2.92, 2.93]}, "next_atom_beyond_those_A": 3.21, "Voronoi_volume_A3": 14.2, "from_the_nearest_Si_site_A": 0.04, "Bader_charge_e": -1.15}, "emptiest_Si_site_before_it_was_emptied": {"neighbours_A": {"Si": [2.52, 2.52, 2.67, 2.79, 2.79, 3.19, 3.19, 3.19, 3.19], "Ti": [2.55, 2.55, 2.74, 2.74, 2.78]}, "next_atom_beyond_those_A": 4.18, "Voronoi_volume_A3": 13.9}, "nearest_atom_to_that_site_now_A": 2.52, "S_to_that_A": 4.72, "over_the_lowest_form_eV": {"r²SCAN": 0.61}}], "main_hops": [{"hop": 1, "between_forms": ["B", "B"], "atoms_that_move_A": [["S", 2.46]], "S_at_the_top": {"neighbours_A": {"Si": [2.39, 2.58], "Ti": [2.44, 2.45, 2.47, 2.64]}, "next_atom_beyond_those_A": 3.27, "Voronoi_volume_A3": 16.6, "Bader_charge_e": -1.28}, "top_over_its_two_ends_eV": {"r²SCAN": [0.43, 0.43]}, "top_over_the_lowest_form_eV": {"r²SCAN": 0.62}}, {"hop": 2, "between_forms": ["one that isn't listed", "D"], "atoms_that_move_A": [["Si", 2.58]], "Si_at_the_top": {"neighbours_A": {"Si": [2.29, 2.45], "Ti": [2.51, 2.51, 2.61, 2.69]}, "next_atom_beyond_those_A": 3.24, "Voronoi_volume_A3": 16.7, "Bader_charge_e": -0.71}, "top_over_the_lowest_form_eV": {"r²SCAN": 0.89}}, {"hop": 3, "between_forms": ["C", "D"], "atoms_that_move_A": [["Si", 2.57]], "Si_at_the_top": {"neighbours_A": {"Si": [2.3, 2.36], "Ti": [2.5, 2.52, 2.54, 2.77]}, "next_atom_beyond_those_A": 3.07, "Voronoi_volume_A3": 16.8, "Bader_charge_e": -0.74}, "top_over_its_two_ends_eV": {"r²SCAN": [0.39, 0.29]}, "top_over_the_lowest_form_eV": {"r²SCAN": 0.89}}], "lowest_route_in_any_direction": {"hops_in_a_repeat": 18, "repeat_A": 4.78, "highest_hop": 3, "migration_barrier_eV": {"r²SCAN": 0.89, "PBEsol": 0.99, "RPBE": 0.89}}}], "at_the_interface": [{"defect": "S in place of Si, with one Si vacancy", "searched": {"PET-MAD": {"starts": 86, "forms": 69, "paths": 150}, "r²SCAN": {"forms": 12, "paths": 11, "further_tops_looked_at": 3}}, "forms": [{"form": "A", "S": {"height_A": -3.27, "neighbours_A": {"Ti": [2.43, 2.47, 2.63, 2.67, 2.82], "Si": [2.47, 2.82, 2.99, 2.99]}, "next_atom_beyond_those_A": 3.11, "Voronoi_volume_A3": 15.4, "from_the_nearest_Si_site_A": 0.2, "Bader_charge_e": -1.24}, "emptiest_Si_site_before_it_was_emptied": {"height_A": -3.19, "neighbours_A": {"Ti": [2.52, 2.55, 2.71, 2.75, 2.79], "Si": [2.53, 2.62, 2.65, 2.77, 2.84]}, "next_atom_beyond_those_A": 3.19, "Voronoi_volume_A3": 14.1}, "nearest_atom_to_that_site_now_A": 2.48, "S_to_that_A": 2.66, "over_the_lowest_form_eV": {"r²SCAN": 0.0}}, {"form": "B", "S": {"height_A": -3.21, "neighbours_A": {"Ti": [2.37, 2.46, 2.58, 2.61, 2.98], "Si": [2.72, 2.82, 2.89]}, "next_atom_beyond_those_A": 3.02, "Voronoi_volume_A3": 15.8, "from_the_nearest_Si_site_A": 0.21, "Bader_charge_e": -1.19}, "emptiest_Si_site_before_it_was_emptied": {"height_A": -3.19, "neighbours_A": {"Ti": [2.52, 2.55, 2.71, 2.75, 2.79], "Si": [2.53, 2.62, 2.65, 2.77, 2.84]}, "next_atom_beyond_those_A": 3.19, "Voronoi_volume_A3": 14.1}, "nearest_atom_to_that_site_now_A": 2.48, "S_to_that_A": 2.55, "over_the_lowest_form_eV": {"r²SCAN": 0.02}}, {"form": "C", "S": {"height_A": -3.21, "neighbours_A": {"Ti": [2.37, 2.46, 2.57, 2.6, 3.0], "Si": [2.72, 2.75, 2.89, 3.02]}, "next_atom_beyond_those_A": 3.2, "Voronoi_volume_A3": 15.7, "from_the_nearest_Si_site_A": 0.26, "Bader_charge_e": -1.18}, "emptiest_Si_site_before_it_was_emptied": {"height_A": -3.2, "neighbours_A": {"Si": [2.52, 2.65, 2.66, 2.77, 2.84], "Ti": [2.53, 2.53, 2.72, 2.75, 2.79]}, "next_atom_beyond_those_A": 3.17, "Voronoi_volume_A3": 14.1}, "nearest_atom_to_that_site_now_A": 2.47, "S_to_that_A": 2.52, "over_the_lowest_form_eV": {"r²SCAN": 0.05}}, {"form": "D", "S": {"height_A": -3.27, "neighbours_A": {"Ti": [2.43, 2.48, 2.64, 2.65, 2.82], "Si": [2.49, 2.83, 2.94, 2.97]}, "next_atom_beyond_those_A": 3.09, "Voronoi_volume_A3": 15.4, "from_the_nearest_Si_site_A": 0.22, "Bader_charge_e": -1.23}, "emptiest_Si_site_before_it_was_emptied": {"height_A": -3.2, "neighbours_A": {"Si": [2.52, 2.65, 2.66, 2.77, 2.84], "Ti": [2.53, 2.53, 2.72, 2.75, 2.79]}, "next_atom_beyond_those_A": 3.17, "Voronoi_volume_A3": 14.1}, "nearest_atom_to_that_site_now_A": 2.44, "S_to_that_A": 2.63, "over_the_lowest_form_eV": {"r²SCAN": 0.1}}, {"form": "E", "S": {"height_A": -3.26, "neighbours_A": {"Ti": [2.44, 2.44, 2.58, 2.6, 2.66], "Si": [2.59, 2.74, 2.86, 2.91, 2.94]}, "next_atom_beyond_those_A": 3.18, "Voronoi_volume_A3": 14.1, "from_the_nearest_Si_site_A": 0.09, "Bader_charge_e": -1.18}, "emptiest_Si_site_before_it_was_emptied": {"height_A": -3.2, "neighbours_A": {"Si": [2.52, 2.65, 2.66, 2.77, 2.84], "Ti": [2.53, 2.53, 2.72, 2.75, 2.79]}, "next_atom_beyond_those_A": 3.17, "Voronoi_volume_A3": 14.1}, "nearest_atom_to_that_site_now_A": 2.43, "S_to_that_A": 5.47, "over_the_lowest_form_eV": {"r²SCAN": 0.27}}, {"form": "F", "S": {"height_A": -3.29, "neighbours_A": {"Ti": [2.43, 2.43, 2.57, 2.57, 2.64], "Si": [2.57, 2.79, 2.9, 2.92, 2.96]}, "next_atom_beyond_those_A": 3.18, "Voronoi_volume_A3": 14.1, "from_the_nearest_Si_site_A": 0.11, "Bader_charge_e": -1.2}, "emptiest_Si_site_before_it_was_emptied": {"height_A": -3.19, "neighbours_A": {"Ti": [2.52, 2.55, 2.71, 2.75, 2.79], "Si": [2.53, 2.62, 2.65, 2.77, 2.84]}, "next_atom_beyond_those_A": 3.19, "Voronoi_volume_A3": 14.1}, "nearest_atom_to_that_site_now_A": 1.64, "S_to_that_A": 4.71, "host_atoms_well_off_their_sites": 1, "over_the_lowest_form_eV": {"r²SCAN": 0.37}}], "main_hops": [{"hop": 1, "between_forms": ["one that isn't listed", "one that isn't listed"], "atoms_that_move_A": [["Si", 1.37]], "Si_at_the_top": {"height_A": -3.46, "neighbours_A": {"Si": [2.32, 2.58], "Ti": [2.49, 2.56, 2.6, 2.7]}, "next_atom_beyond_those_A": 3.02, "Voronoi_volume_A3": 16.4, "Bader_charge_e": -0.74}, "top_over_the_lowest_form_eV": {"r²SCAN": 0.39}}, {"hop": 2, "between_forms": ["one that isn't listed", "one that isn't listed"], "atoms_that_move_A": [["Si", 1.42]], "Si_at_the_top": {"height_A": -3.51, "neighbours_A": {"Si": [2.32, 2.52], "Ti": [2.51, 2.58, 2.58, 2.66]}, "next_atom_beyond_those_A": 3.05, "Voronoi_volume_A3": 16.5, "Bader_charge_e": -0.75}, "top_over_the_lowest_form_eV": {"r²SCAN": 0.4}}, {"hop": 3, "between_forms": ["A", "D"], "atoms_that_move_A": [["S", 2.45]], "S_at_the_top": {"height_A": -3.54, "neighbours_A": {"Si": [2.39, 2.61], "Ti": [2.41, 2.47, 2.51, 2.6]}, "next_atom_beyond_those_A": 3.29, "Voronoi_volume_A3": 16.7, "Bader_charge_e": -1.29}, "top_over_its_two_ends_eV": {"r²SCAN": [0.44, 0.35]}, "top_over_the_lowest_form_eV": {"r²SCAN": 0.44}}, {"hop": 4, "between_forms": ["E", "F"], "atoms_that_move_A": [["Si", 1.49]], "Si_at_the_top": {"height_A": -2.86, "neighbours_A": {"Si": [2.35, 2.62], "Ti": [2.51, 2.59, 2.61, 2.61]}, "next_atom_beyond_those_A": 3.13, "Voronoi_volume_A3": 16.8, "Bader_charge_e": -0.74}, "top_over_its_two_ends_eV": {"r²SCAN": [0.18, 0.07]}, "top_over_the_lowest_form_eV": {"r²SCAN": 0.44}}], "lowest_route_along_[110]": {"hops_in_a_repeat": 11, "repeat_A": {"[110]": 2.4, "the normal to [110]": 4.13}, "highest_hop": 4, "migration_barrier_eV": {"r²SCAN": 0.44, "PBEsol": 0.51, "RPBE": 0.46}}, "lowest_route_along_the_normal_to_[110]": {"hops_in_a_repeat": 11, "repeat_A": {"[110]": 2.4, "the normal to [110]": 4.13}, "highest_hop": 4, "migration_barrier_eV": {"r²SCAN": 0.44, "PBEsol": 0.51, "RPBE": 0.46}}}], "result": {"in the perfect crystal": {"migration_barrier_eV": {"r²SCAN": 0.89, "PBEsol": 0.99, "RPBE": 0.89}}, "along [110]": {"migration_barrier_eV": {"r²SCAN": 0.44, "PBEsol": 0.51, "RPBE": 0.46}}, "along the normal to [110]": {"migration_barrier_eV": {"r²SCAN": 0.44, "PBEsol": 0.51, "RPBE": 0.46}}, "segregation_energy_eV_negative_if_bound": {"r²SCAN": -0.31, "PBEsol": -0.29, "RPBE": -0.28}, "easiest_top_over_the_lowest_state_in_the_perfect_crystal_eV": {"r²SCAN": 0.13, "PBEsol": 0.22, "RPBE": 0.17}, "easiest_direction_less_the_perfect_crystal_eV": {"r²SCAN": -0.45, "PBEsol": -0.48, "RPBE": -0.43}, "agreement": "The methods agree on the sign. In r²SCAN, PBEsol and RPBE the migration barrier is lower along the interface. They span 0.05 eV, or 10% of the largest.", "with_the_segregation_energy_counted": {"about": "That difference plus the segregation energy is the change in the activation energy of the flux that this defect carries, while it's dilute and in equilibrium with the perfect crystal. A strongly bound one soon fills its sites, and then gains less. Another defect may carry more.", "easiest_direction_less_the_perfect_crystal_eV": {"r²SCAN": -0.76, "PBEsol": -0.77, "RPBE": -0.71}, "agreement": "The methods agree on the sign. In r²SCAN, PBEsol and RPBE that flux has a lower activation energy along the interface. They span 0.06 eV, or 8% of the largest."}, "log10_rates": {"about": "The common logarithm of (kT/h) exp(−E/kT), per second, with that migration barrier as E. The prefactor is assumed, and entropies and correlation are left out, so it may be off by a few powers of ten. It's for a defect that is already there.", "at_100_C": {"easiest direction": {"r²SCAN": 6.9, "PBEsol": 6.0, "RPBE": 6.7, "spread": 0.9}, "perfect crystal": {"r²SCAN": 0.9, "PBEsol": -0.5, "RPBE": 0.9, "spread": 1.4}}, "at_400_C": {"easiest direction": {"r²SCAN": 9.9, "PBEsol": 9.3, "RPBE": 9.7, "spread": 0.6}, "perfect crystal": {"r²SCAN": 6.5, "PBEsol": 5.7, "RPBE": 6.5, "spread": 0.8}}}}, "structures": {"of": "S in place of Si, with one Si vacancy, at the interface, relaxed in r²SCAN", "cell_A": [[9.5153, 0.0, 0.0], [4.7153, 8.2648, 0.0], [-1.969, -2.0813, 23.2306]], "interface_at_z_A": 11.62, "symbols": "Ti Ti Ru Ru Ru Ru Ru Ru Ti Ti Ru Ru Ru Ru Ru Ru Si Si Si Si Si Si Si Si Ti Ti Ti Ti Ti Ti Ti Ti Ti Ti Ti Ti Ru Ru Ru Ru Ru Ru Ru Ru Ru Ru Ru Ru Ru Ru Ru Ru Ru Ru Ti Ti Ti Ti Ti Ti Ti Ti Ti Ti Ti Ti Ru Ru Ru Ru Ru Ru Ru Ru Ru Ru Ru Ru Ru Ru Ru Ru Ru Ru Si Si Si Si Si Si Si Si Si Si Si Si Si Si Si Si Si Si Si Si Si Si Si Si Si Si Si Si Si Si Si Si Si Si Si Si Si Si Si Si Si Si Si Si Si Si S", "lowest_form_A": [[4.13, 1.4, 21.06], [1.77, -2.74, 21.06], [0.09, -2.74, 18.99], [4.83, 0.02, 18.95], [4.85, -2.74, 18.99], [2.44, -1.38, 18.91], [2.47, -4.11, 18.95], [7.2, -1.38, 18.91], [11.24, 5.53, 21.06], [8.88, 1.4, 21.06], [7.21, 1.39, 18.99], [11.94, 4.15, 18.95], [11.97, 1.39, 18.99], [9.56, 2.75, 18.91], [9.59, 0.02, 18.95], [14.32, 2.75, 18.91], [4.1, -1.3, 20.88], [6.51, -0.01, 20.89], [-0.66, -1.3, 20.88], [1.76, -0.01, 20.89], [11.22, 2.83, 20.88], [13.63, 4.13, 20.89], [6.46, 2.83, 20.88], [8.87, 4.13, 20.89], [3.0, -0.58, 23.1], [0.64, -4.71, 23.1], [7.37, 1.5, 2.03], [5.0, -2.64, 2.04], [6.18, -0.56, 4.19], [1.42, -0.57, 4.16], [8.52, -0.56, 6.35], [3.8, -0.56, 6.3], [4.94, 1.42, 8.44], [2.59, -2.66, 8.46], [0.11, -2.68, 10.51], [4.86, -2.69, 10.48], [-0.69, -1.38, 12.63], [4.01, 1.38, 12.65], [4.05, -1.38, 12.6], [1.67, 0.02, 12.59], [1.65, -2.75, 12.66], [6.43, 0.02, 12.52], [0.07, -2.76, 14.73], [4.83, 0.01, 14.74], [4.83, -2.74, 14.75], [2.46, -1.38, 14.75], [2.47, -4.13, 14.75], [7.21, -1.37, 14.74], [-0.72, -1.37, 16.81], [4.02, 1.38, 16.84], [4.04, -1.37, 16.82], [1.66, 0.01, 16.81], [1.66, -2.75, 16.84], [6.42, 0.01, 16.81], [10.12, 3.55, 23.11], [7.76, -0.58, 23.1], [14.47, 5.63, 2.04], [12.12, 1.49, 2.04], [13.29, 3.56, 4.18], [8.54, 3.57, 4.14], [15.68, 3.56, 6.29], [10.92, 3.56, 6.3], [12.09, 5.69, 8.47], [9.68, 1.41, 8.45], [7.28, 1.46, 10.44], [12.01, 1.48, 10.5], [6.42, 2.75, 12.57], [11.12, 5.48, 12.68], [11.15, 2.75, 12.6], [8.79, 4.15, 12.6], [8.76, 1.38, 12.62], [13.53, 4.13, 12.54], [7.19, 1.38, 14.72], [11.95, 4.13, 14.76], [11.95, 1.39, 14.72], [9.56, 2.75, 14.74], [9.59, 0.02, 14.75], [14.33, 2.76, 14.74], [6.4, 2.76, 16.81], [11.14, 5.51, 16.84], [11.16, 2.76, 16.81], [8.78, 4.14, 16.81], [8.77, 1.38, 16.84], [13.54, 4.14, 16.81], [5.33, -1.97, 23.14], [5.42, 0.8, 23.13], [0.58, -1.97, 23.15], [3.07, -3.34, 23.14], [7.42, -1.24, 2.04], [2.58, -4.03, 2.02], [2.66, -1.24, 2.04], [4.95, 0.1, 2.04], [6.14, 2.21, 4.13], [1.47, -3.31, 4.17], [3.78, -1.96, 4.17], [3.83, 0.83, 4.17], [6.17, 0.93, 6.24], [1.4, -1.98, 6.28], [3.82, -3.35, 6.32], [6.11, -2.02, 6.3], [0.34, -1.28, 8.43], [2.54, 0.07, 8.42], [4.92, -1.3, 8.42], [7.26, -1.48, 10.79], [2.51, -3.99, 10.72], [2.52, -1.33, 10.68], [4.84, 0.08, 10.68], [12.45, 2.17, 23.14], [12.54, 4.93, 23.14], [7.7, 2.17, 23.14], [10.18, 0.8, 23.13], [14.52, 2.9, 2.03], [9.7, 0.1, 2.03], [9.78, 2.89, 2.03], [12.06, 4.23, 2.03], [13.25, 6.3, 4.19], [8.59, 0.84, 4.18], [10.9, 2.17, 4.16], [10.95, 4.96, 4.17], [13.33, 4.96, 6.33], [8.5, 2.22, 6.27], [10.94, 0.83, 6.29], [13.23, 2.16, 6.32], [14.54, 4.11, 8.47], [9.63, 4.13, 8.41], [12.1, 2.9, 8.44], [14.42, 2.75, 10.65], [9.65, 0.08, 10.7], [9.6, 2.78, 10.64], [11.94, 4.2, 10.66], [7.28, 0.24, 8.34]], "top_of_the_easiest_route_A": [[4.13, 1.4, 21.06], [1.77, -2.74, 21.06], [0.09, -2.74, 18.99], [4.83, 0.02, 18.95], [4.85, -2.74, 18.99], [2.44, -1.38, 18.91], [2.47, -4.11, 18.95], [7.2, -1.38, 18.91], [11.24, 5.53, 21.06], [8.88, 1.4, 21.06], [7.21, 1.39, 18.99], [11.94, 4.15, 18.95], [11.97, 1.39, 18.99], [9.56, 2.75, 18.91], [9.59, 0.02, 18.95], [14.32, 2.75, 18.91], [4.1, -1.3, 20.88], [6.51, -0.01, 20.89], [-0.66, -1.3, 20.88], [1.76, -0.01, 20.89], [11.22, 2.83, 20.88], [13.63, 4.13, 20.89], [6.46, 2.83, 20.88], [8.87, 4.13, 20.89], [2.99, -0.6, 23.1], [0.63, -4.73, 23.1], [7.34, 1.47, 2.04], [4.97, -2.66, 2.04], [6.15, -0.61, 4.17], [1.39, -0.59, 4.16], [8.54, -0.62, 6.33], [3.75, -0.6, 6.29], [5.0, 1.41, 8.47], [2.47, -2.6, 8.43], [0.15, -2.6, 10.38], [4.9, -2.83, 10.45], [-0.68, -1.38, 12.58], [4.03, 1.38, 12.66], [4.08, -1.38, 12.58], [1.7, 0.02, 12.62], [1.65, -2.74, 12.64], [6.43, 0.03, 12.58], [0.09, -2.75, 14.72], [4.84, 0.01, 14.75], [4.84, -2.75, 14.72], [2.47, -1.38, 14.74], [2.48, -4.11, 14.75], [7.22, -1.37, 14.74], [-0.71, -1.37, 16.81], [4.03, 1.38, 16.84], [4.05, -1.37, 16.81], [1.67, 0.01, 16.81], [1.66, -2.75, 16.84], [6.42, 0.01, 16.81], [10.1, 3.53, 23.1], [7.74, -0.6, 23.1], [14.44, 5.61, 2.03], [12.1, 1.47, 2.04], [13.26, 3.53, 4.15], [8.51, 3.52, 4.17], [15.64, 3.54, 6.29], [10.87, 3.54, 6.31], [12.17, 5.69, 8.44], [9.66, 1.28, 8.49], [7.26, 1.46, 10.48], [12.04, 1.47, 10.52], [6.43, 2.77, 12.58], [11.12, 5.52, 12.63], [11.18, 2.75, 12.64], [8.78, 4.16, 12.55], [8.77, 1.42, 12.69], [13.57, 4.15, 12.57], [7.18, 1.39, 14.73], [11.96, 4.16, 14.74], [11.96, 1.39, 14.74], [9.58, 2.78, 14.76], [9.59, 0.01, 14.76], [14.34, 2.77, 14.75], [6.4, 2.77, 16.81], [11.14, 5.52, 16.83], [11.16, 2.77, 16.82], [8.78, 4.15, 16.81], [8.78, 1.39, 16.84], [13.54, 4.14, 16.81], [5.32, -1.99, 23.14], [5.41, 0.77, 23.13], [0.56, -1.99, 23.14], [3.05, -3.35, 23.14], [7.39, -1.26, 2.04], [2.58, -4.06, 2.02], [2.64, -1.26, 2.04], [4.92, 0.08, 2.03], [6.11, 2.14, 4.16], [1.43, -3.38, 4.12], [3.74, -2.02, 4.19], [3.8, 0.82, 4.18], [6.16, 0.82, 6.27], [1.43, -2.06, 6.18], [3.84, -3.35, 6.35], [6.11, -2.04, 6.32], [7.19, 0.07, 8.38], [2.63, 0.14, 8.41], [7.26, -1.36, 10.7], [2.46, -4.0, 10.64], [2.57, -1.35, 10.69], [4.88, 0.06, 10.68], [12.44, 2.14, 23.14], [12.53, 4.92, 23.14], [7.68, 2.15, 23.14], [10.17, 0.78, 23.13], [14.51, 2.87, 2.02], [9.68, 0.08, 2.03], [9.75, 2.87, 2.04], [12.03, 4.22, 2.02], [13.22, 6.26, 4.17], [8.55, 0.8, 4.19], [10.86, 2.15, 4.17], [10.91, 4.92, 4.16], [13.28, 4.88, 6.28], [8.5, 2.15, 6.35], [10.97, 0.86, 6.3], [13.2, 2.15, 6.34], [14.34, 4.02, 8.42], [7.41, 2.94, 8.42], [9.68, 6.93, 8.41], [11.32, 3.24, 8.75], [14.42, 2.76, 10.66], [9.64, 0.18, 10.81], [9.67, 2.72, 10.72], [12.07, 4.29, 10.72], [0.25, -1.29, 8.34]]}, "run_times": ["search for forms and paths on the learned potential PET-MAD (131 atoms): 720 s on 16 vCPUs (AMD EPYC).", "r²SCAN relaxations of forms, paths and saddles in the DFT code, 9 runs (131 atoms): 16 to 85 s each on one H100.", "force constants on the learned potential PET-MAD, from which DFT's optimiser starts, 8 runs (131 atoms): 39 to 155 s each on 8 vCPUs (AMD EPYC, Intel Xeon).", "search for forms and paths on the learned potential PET-MAD, 8 runs (95 to 131 atoms): 2 to 384 s each on 8 vCPUs (AMD EPYC).", "r²SCAN single point, with a search for lower electronic states, in the DFT code, 10 runs (131 atoms): 39 to 41 s each on one H100.", "PBEsol stresses of the perfect crystal, for its lattice, in the DFT code (6 atoms): 76 s on 16 vCPUs (AMD EPYC).", "PBEsol single point, with a search for lower electronic states, in the DFT code, 4 runs (131 atoms): 21 to 26 s each on one H100.", "RPBE stresses of the perfect crystal, for its lattice, in the DFT code (6 atoms): 59 s on 16 vCPUs (AMD EPYC).", "RPBE single point, with a search for lower electronic states, in the DFT code, 4 runs (131 atoms): 18 to 27 s each on one H100.", "r²SCAN single point, with a search for lower electronic states, in the DFT code (132 atoms): 91 s on one H200.", "PBEsol single point, with a search for lower electronic states, in the DFT code (132 atoms): 19 s on one H200.", "RPBE single point, with a search for lower electronic states, in the DFT code (132 atoms): 17 s on one H200.", "r²SCAN relaxations of forms, paths and saddles in the DFT code, 10 runs (95 atoms): 195 to 596 s each on 8 vCPUs (AMD EPYC 9755).", "r²SCAN single point, with a search for lower electronic states, in the DFT code, 8 runs (95 to 96 atoms): 462 to 596 s each on 8 vCPUs (AMD EPYC, AMD EPYC 9755).", "PBEsol single point, with a search for lower electronic states, in the DFT code, 4 runs (95 to 96 atoms): 206 to 237 s each on 8 vCPUs (AMD EPYC, AMD EPYC 9755).", "RPBE single point, with a search for lower electronic states, in the DFT code, 4 runs (95 to 96 atoms): 165 to 234 s each on 8 vCPUs (AMD EPYC, AMD EPYC 9755)."]}